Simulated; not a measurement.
{"series": "Adsorption of single atoms on hydroxylated α-Al₂O₃(0001), with 5.1 terminal OH and 5.1 bridging OH per nm²", "what_changes": "the element", "about": "These values are gathered from the members' own records, and the series may have further members that aren't given here. A pair of members is compared in the methods that have both. The methods disagree on it if two put it in opposite orders, each by more than any stated margin, and it's otherwise too close to tell if one is within that margin. Signs are counted likewise. A percentage is null where the mean size is within the margin. Agreement between methods doesn't show that they're right.", "quantities": [{"quantity": "adsorption energy, in eV", "methods_and_checks": ["Plane-wave PAW DFT, with one adsorbate in a periodic slab's cell. A learned potential proposed the poses, r²SCAN+rVV10 relaxed the best, and the other functionals took its lowest structure, which they relaxed again on metals and left as it was elsewhere, so another form may be lower in them. Each value is for the lowest structure found in which the adsorbate stays whole, counted from the clean slab and the free adsorbate, and is negative for binding. A member that reacted in every start, or in effect in its lowest structure, is missing. Reactions weren't searched for and no barrier was calculated, so a member with no remark on a lower product may be only metastable too. Members can also differ in their cell, as each one's coverage shows, and unlike surfaces in their slab's thickness and in how fully they're ended."], "members": [{"member": "H", "note": "0.7 per nm²; no bond to the surface; its class is unchecked against measurements", "r²SCAN+rVV10": -0.24, "rev-vdW-DF2": -0.27, "RPBE-D3": -0.15, "HSE06-D3": -0.08, "ωB97M-V": 0.05}, {"member": "N", "note": "0.7 per nm²; hydrogen-bonded; the search also met a lower product of a reaction, at -1.67 eV in r²SCAN+rVV10; its class is unchecked against measurements", "r²SCAN+rVV10": -0.13, "rev-vdW-DF2": -0.14, "RPBE-D3": -0.11, "HSE06-D3": -0.07, "ωB97M-V": -0.08}, {"member": "O", "note": "0.7 per nm²; O bonded to the surface's Al at 1.87 Å, with 2 Al–O and 1 O–H bonds of the slab opened, reaching below the outermost atoms; its class is unchecked against measurements", "r²SCAN+rVV10": -1.89, "rev-vdW-DF2": -2.26, "RPBE-D3": -1.78, "HSE06-D3": -1.63, "ωB97M-V": -1.65}, {"member": "F", "note": "0.7 per nm²; F bonded to the surface's Al at 1.71 Å, with 1 O–H bond of the slab opened; its class is unchecked against measurements; its own record has a doubt", "r²SCAN+rVV10": -2.68, "rev-vdW-DF2": -3.12, "RPBE-D3": -2.76, "HSE06-D3": -1.76}, {"member": "Cl", "note": "0.7 per nm²; Cl partly bonded to the surface's O at 2.46 Å, hydrogen-bonded; its class is unchecked against measurements", "r²SCAN+rVV10": -1.02, "rev-vdW-DF2": -1.08, "RPBE-D3": -0.95, "HSE06-D3": -0.83, "ωB97M-V": -0.59}], "agreement": {"margin": 0.05, "all methods": {"on_each_member's_sign": {"agree": 4, "disagree": 0, "too_close_to_tell": 1}, "on_each_pair's_order": {"agree": 9, "disagree": 1}}, "rev-vdW-DF2 against r²SCAN+rVV10": {"on_each_member's_sign": {"agree": 5, "disagree": 0}, "on_each_pair's_order": {"agree": 10, "disagree": 0}, "mean_difference": -0.182, "mean_absolute_difference_as_percent_of_the_mean_size": 15.3, "mean_absolute_difference_in_changes_between_members_as_percent_of_their_mean_size": 17.8}, "RPBE-D3 against r²SCAN+rVV10": {"on_each_member's_sign": {"agree": 5, "disagree": 0}, "on_each_pair's_order": {"agree": 9, "disagree": 0, "too_close_to_tell": 1}, "mean_difference": 0.042, "mean_absolute_difference_as_percent_of_the_mean_size": 6.2, "mean_absolute_difference_in_changes_between_members_as_percent_of_their_mean_size": 6.7}, "HSE06-D3 against r²SCAN+rVV10": {"on_each_member's_sign": {"agree": 5, "disagree": 0}, "on_each_pair's_order": {"agree": 9, "disagree": 0, "too_close_to_tell": 1}, "mean_difference": 0.318, "mean_absolute_difference_as_percent_of_the_mean_size": 26.7, "mean_absolute_difference_in_changes_between_members_as_percent_of_their_mean_size": 27.0}, "ωB97M-V against r²SCAN+rVV10": {"on_each_member's_sign": {"agree": 3, "disagree": 0, "too_close_to_tell": 1}, "on_each_pair's_order": {"agree": 5, "disagree": 1}, "mean_difference": 0.253, "mean_absolute_difference_as_percent_of_the_mean_size": 30.8, "mean_absolute_difference_in_changes_between_members_as_percent_of_their_mean_size": 19.6}}}]}